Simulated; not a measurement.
{"formula": "Eu7H12Br2", "space_group": "P-6", "property": "orbital make-up of the electronic states", "method": {"name": "r²SCAN, with Löwdin's projections of the states", "program": "our DFT code", "known_error": "In our tests on 61 crystals, our DFT code and VASP agreed within 0.05 eV on a centre and 1 point on a share nine times in ten, but another choice of orbitals often changes a share by 10 to 60% of itself, and typically moves a centre by 0.1 eV, or by 0.3 for an early metal's d and 0.7 for a metal's p."}, "notes": ["Our DFT code projects the states on free atoms' orbitals, made orthogonal by Löwdin's method, and our own script averages over energy, so counts and shares are approximate.", "A shell's centre is the mean energy of the middle 80% of its filled states, over all its element's atoms, and its marks are the means around their 10% and 90% points. Its count includes its share of the bonds, so a formally empty shell has one too.", "Energies are from the valence-band top, and states are counted down to −12 eV, or −17 for Eu 5d and Br 4p. A shell may have gaps between its marks, so its centre is a mean and needn't be a level. Weight in a distant band can pull a mark far out, and the centre too.", "The shares of the highest filled and the lowest empty state are means over any states that are degenerate with them. Those within 0.3 eV can differ, since a flatter band nearby can outweigh that state.", "The rest of the states lies in shells that aren't named, such as most elements' outer s, or in no orbital, as between the atoms. Most metals' empty p shells aren't projected on, so their neighbours' counts and shares take in part of that weight.", "The d shell of Eu is wide enough to take in part of the neighbours' states, so its weight in the filled states can be too high.", "These states are calculated without spin–orbit coupling, which would split Br 4p and Eu 4f.", "The remaining notes are on the crystal's structure and ground state.", "r²SCAN can make the volume of a compound of divalent Eu 5% too small.", "r²SCAN puts europium's filled 4f states too high, so the real gap may be much wider than r²SCAN's.", "r²SCAN can choose the wrong magnetic order, or give one to a crystal that really has none."], "structure": {"cell": {"a": 9.763, "c": 3.895}, "sites": [["Eu", "1a", 0, 0, 0], ["Eu", "3j", 0.4045, 0.1011, 0], ["Eu", "3k", 0.108, 0.7153, 0.5], ["H", "3j", 0.1234, 0.2749, 0], ["H", "3j", 0.4261, 0.3661, 0], ["H", "3k", 0.0511, 0.4377, 0.5], ["H", "3k", 0.2134, 0.1078, 0.5], ["Br", "1c", "1/3", "2/3", 0], ["Br", "1f", "2/3", "1/3", 0.5]], "relaxed_in": "r²SCAN", "starting_structure": "a guess, made by putting other elements into another crystal's structure, and relaxing or resizing it with learned potentials"}, "values": {"filled_shells": {"Eu 5d": {"electrons_per_atom": 1.3, "centre_eV": -4.22, "lower_mark_eV": -6.0, "upper_mark_eV": -2.1}, "Eu 4f": {"electrons_per_atom": 6.9, "centre_eV": -0.19, "lower_mark_eV": -0.4, "upper_mark_eV": 0.0}, "H 1s": {"electrons_per_atom": 1.2, "centre_eV": -4.12, "lower_mark_eV": -5.5, "upper_mark_eV": -3.4}, "Br 4p": {"electrons_per_atom": 5.2, "centre_eV": -5.84, "lower_mark_eV": -6.7, "upper_mark_eV": -4.4}}, "shares_within_0.3_eV_of_the_valence_band_top_percent": {"Eu 4f": 98, "Eu 5d": 1}, "shares_within_0.3_eV_of_the_conduction_band_bottom_percent": {"Eu 5d": 80, "Eu 4f": 11, "H 1s": 2, "Br 4p": 1, "the rest": 7}, "shares_of_the_highest_filled_state_percent": {"Eu 4f": 94, "Eu 5d": 3, "H 1s": 2, "Br 4p": 1}, "shares_of_the_lowest_empty_state_percent": {"Eu 5d": 81, "Eu 4f": 11, "H 1s": 3, "the rest": 5}, "other_spins_edge_below_the_valence_band_top_eV": 3.02, "other_spins_edge_above_the_conduction_band_bottom_eV": 0.62, "top_and_bottom_have_opposite_spins": false}, "ground_state": {"method": "r²SCAN", "program": "our DFT code", "energy_above_hull_meV_per_atom": 1, "magnetic_order": "ferromagnetic"}, "run_times": {"this_property": ["Our DFT code, r²SCAN single point with density of states (21 atoms, 128 k-points, 686-point k-mesh for the density of states, spin-polarised): 2.9 min on 16 vCPUs (Intel Xeon)."]}}